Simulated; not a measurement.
{"material": "Pnma BaCO₃(001) on C2/c BiVO₄(11-1)", "family": "junctions of semiconductors and insulators", "design": {"substrate": "BiVO4", "film": "BaCO3", "fit": 1}, "method": "One abrupt interface between two stoichiometric slabs in vacuum, at 0 K, with the film strained to the substrate. Indices are on the axes of each space group's standard setting. Each crystal was relaxed beforehand in r²SCAN+rVV10 in VASP. The learned potential PET-MAD ranked its faces and endings, and with D3 chose the arrangement, and but for magnetic metals and some other magnets set the film's thinning and inner displacements and each slab's far face, which DFT holds as they are. r²SCAN+rVV10 in our DFT code (PAW, 480 eV, dipole correction) relaxed up to 6 Å on each side of the interface, and the same atoms of each slab alone, for up to three pairs of endings. The values are those of the pair with the highest work of separation less the cost of its two cuts, which is the potential's less what the bare slabs gain in DFT. Band edges are those of the unstrained bulk crystals in HSE06, plus any spin–orbit shift from r²SCAN in VASP, lined up by the atoms' potentials in each slab's middle, and followed to the interface along any field there.", "check_against_measurements": {"summary": "The valence offsets were compared with published measurements on 103 pairs, whatever face was measured, and the conduction offsets on 40, many of them derived from measured gaps. They were 0.91 and 0.93 eV off (root mean square). Half of the valence offsets were within 0.38 eV, but 19 missed by over 1 eV, and the worst by 3.9 eV. Sorted afterwards, those with a face that is said to be made neutral by a partly filled plane, or with a warning of a field, did no better than predicting no change, and those with a gap of over 6 eV were about 1.2 eV off. The work and the dipole are unchecked. About a fifth of the library was added after this comparison: most of its magnets, ordered alloys and semimetals, every crystal of over 24 atoms, and those with Pr, Nd or a noble gas.", "properties": {"valence offset": {"bar": "missed, with a mean error in a change of 0.92 eV, against a bar of 0.35 and 1.76 for predicting no change", "least_change_taken_as_resolved": "0.95 eV"}, "conduction offset": {"bar": "missed, with a mean error in a change of 0.70 eV, against a bar of 0.35 and 1.42 for predicting no change", "least_change_taken_as_resolved": "0.95 eV"}}}, "warnings": ["Nothing tests how far the two crystals would react in time, or whether this interface could be grown. Other faces, endings or oxygen contents can give very different values."], "caution": "Some of these results are doubtful; see the notes after them.", "substrate": {"formula": "BiVO4", "space_group": "C2/c", "lattice_lengths_A": [7.231, 11.564, 5.11], "face": "(11-1)", "cells_in_the_ending": 1, "outer_planes_before_relaxing": "BiO, O at 0.4 Å, O at 0.8 Å, VO at 1.3 Å", "on_the_relaxed_bare_face": "each element's outermost atom lies at a depth of 0.0 Å for O, 0.2 Å for Bi and 1.1 Å for V", "hse06_gap_eV": 3.14, "r2scan_rvv10_gap_without_spin_orbit_coupling_eV": 2.34, "spin_orbit_coupling_included": true, "bare_ionisation_energy_eV": 6.59, "bare_electron_affinity_eV": 3.45}, "film": {"formula": "BaCO3", "space_group": "Pnma", "lattice_lengths_A": [6.271, 5.323, 8.919], "face": "(001)", "cells_in_the_ending": 1, "outer_planes_before_relaxing": "BaO, O₂ at 0.9 Å, C₂ at 1.5 Å, O₂ at 2.1 Å", "on_the_relaxed_bare_face": "each element's outermost atom lies at a depth of 0.0 Å for O, 0.0 Å for Ba and 1.3 Å for C", "note": "The lattice lengths are the unstrained crystal's, and the bare levels the strained film's.", "hse06_gap_eV": 6.26, "r2scan_rvv10_gap_without_spin_orbit_coupling_eV": 4.91, "spin_orbit_coupling_included": true, "bare_ionisation_energy_eV": 5.32, "bare_electron_affinity_eV": -0.95}, "fit": "2 cells of BaCO₃(001) on 2 of BiVO₄(11-1), with [010] along [101], in 64.7 Å² and 196 atoms; the film is strained by +0.8% and −3.9% in the plane and +1.7% along its normal", "values": {"valence_offset_eV": -0.46, "conduction_offset_eV": 2.67, "work_of_separation_J_per_m2": 0.8, "shortest_distance_across_A": 2.64, "interface_dipole_eV": -1.74, "alignment": "straddling (type I), with the lower conduction edge in BiVO₄ and the higher valence edge in BiVO₄"}, "standard_errors": {}, "definitions": {"valence_offset_eV": "The film's valence edge less the substrate's.", "conduction_offset_eV": "The film's conduction edge less the substrate's.", "work_of_separation_J_per_m2": "The energy to part the interface into two relaxed slabs, with the film still strained.", "shortest_distance_across_A": "The shortest distance between an atom of the substrate and one of the film.", "interface_dipole_eV": "How far joining raises the film's levels against the substrate's, from where a common vacuum level puts them."}, "search": ["the learned potential PET-MAD, with D3's dispersion, relaxed 32 placings, and has a work of separation of 0.86 J/m² for this one", "BiVO₄ ends, before relaxing and in one cell of its face, in BiO, O at 0.4 Å, O at 0.8 Å, VO at 1.3 Å", "BaCO₃ ends, before relaxing and in one cell of its face, in BaO, O₂ at 0.9 Å, C₂ at 1.5 Å, O₂ at 2.1 Å"], "other_endings": [], "bonding": "shortest distance across 2.64 Å (Ba–O, the film's atom first); contacts within 1.17 times their covalent radii and 0.7 Å of both atoms' shortest: Ba–O 7.7 per nm² at 2.64–2.92 Å", "structure": {"cell_A": [[5.118, 0.0, 0.0], [-0.002, 12.643, 0.0], [0.0, 0.0, 53.76]], "symbols": "Bi O O O V O O V O O O Bi Bi O O O V O O V O O O Bi Bi O O O V O O V O O O Bi Bi O O O V O O V O O O Bi Bi O O O V O O V O O O Bi Bi O O O V O O V O O O Bi Bi O O O V O O V O O O Bi Bi O O O V O O V O O O Bi Ba O O O C C O O O Ba Ba O O O C C O O O Ba Ba O O O C C O O O Ba Ba O O O C C O O O Ba Ba O O O C C O O O Ba Ba O O O C C O O O Ba Ba O O O C C O O O Ba Ba O O O C C O O O Ba Ba O O O C C O O O Ba Ba O O O C C O O O Ba", "substrate_atoms": 96, "positions_from_the_learned_potential_A": [[2.52, 6.33, 7.0], [0.85, 4.45, 6.78], [4.49, 2.17, 7.19], [1.83, 1.11, 7.64], [5.01, 3.64, 7.85], [3.58, 4.68, 8.14], [1.44, 6.24, 8.85], [2.59, 0.97, 9.14], [0.7, 3.41, 9.4], [3.25, 2.37, 9.91], [1.4, 0.37, 10.17], [2.52, 4.57, 10.24], [5.1, 2.01, 11.48], [1.25, 6.22, 11.61], [4.4, 4.28, 11.83], [1.84, 3.33, 12.25], [0.0, 5.63, 12.62], [1.29, 0.44, 12.9], [3.83, 1.87, 13.51], [2.56, 3.01, 13.79], [0.73, 5.31, 14.16], [3.28, 4.36, 14.58], [1.29, 2.45, 14.81], [0.0, 0.35, 14.96], [0.0, 4.03, 16.12], [3.83, 1.93, 16.27], [1.84, 0.02, 16.5], [1.84, 5.39, 16.92], [2.56, 1.38, 17.3], [1.29, 2.51, 17.58], [3.83, 3.94, 18.18], [2.56, 5.07, 18.46], [3.28, 1.05, 18.84], [0.7, 0.12, 19.21], [1.28, 4.54, 19.48], [0.01, 2.36, 19.6], [0.0, 6.13, 20.77], [3.71, 4.04, 20.9], [1.85, 2.03, 21.17], [4.43, 0.97, 21.6], [2.51, 3.44, 21.93], [1.1, 4.48, 22.23], [3.88, 6.02, 23.01], [0.15, 0.75, 23.11], [3.27, 3.21, 23.42], [0.61, 2.2, 23.88], [4.35, 12.6, 24.25], [5.12, 4.41, 24.1], [5.08, 0.01, 7.0], [3.41, 10.77, 6.78], [1.93, 8.49, 7.19], [4.39, 7.44, 7.64], [2.45, 9.96, 7.85], [1.02, 11.0, 8.14], [4.0, 12.56, 8.85], [0.03, 7.29, 9.14], [3.26, 9.73, 9.4], [0.7, 8.69, 9.91], [3.96, 6.7, 10.17], [5.08, 10.89, 10.24], [2.54, 8.34, 11.48], [3.81, 12.54, 11.61], [1.84, 10.6, 11.83], [4.4, 9.65, 12.25], [2.56, 11.95, 12.62], [3.85, 6.76, 12.9], [1.27, 8.2, 13.51], [0.0, 9.33, 13.79], [3.28, 11.63, 14.16], [0.73, 10.68, 14.58], [3.85, 8.77, 14.81], [2.56, 6.67, 14.96], [2.56, 10.36, 16.12], [1.27, 8.25, 16.27], [4.4, 6.34, 16.5], [4.39, 11.71, 16.92], [0.0, 7.7, 17.3], [3.85, 8.83, 17.58], [1.27, 10.26, 18.18], [0.0, 11.39, 18.46], [0.72, 7.38, 18.84], [3.28, 6.44, 19.21], [3.88, 10.81, 19.48], [2.56, 8.73, 19.63], [2.62, 12.41, 20.83], [1.2, 10.31, 20.98], [4.39, 8.37, 21.22], [1.85, 7.36, 21.56], [5.08, 9.75, 22.0], [3.75, 10.84, 22.24], [1.57, 12.4, 22.9], [2.54, 7.13, 23.14], [0.65, 9.59, 23.56], [3.13, 8.56, 23.89], [1.33, 6.45, 24.07], [2.55, 10.74, 24.26], [4.96, 11.1, 46.96], [2.4, 10.16, 46.98], [3.52, 0.43, 46.17], [1.28, 0.44, 46.17], [2.4, 10.01, 45.7], [2.4, 0.46, 45.55], [3.51, 9.96, 45.05], [1.29, 9.97, 45.05], [2.4, 0.54, 44.25], [4.96, 1.54, 44.07], [2.4, 10.99, 42.6], [4.96, 12.02, 42.39], [3.84, 2.54, 41.68], [0.96, 2.55, 41.68], [4.96, 12.05, 41.1], [4.96, 2.56, 41.04], [3.84, 12.02, 40.45], [0.96, 12.03, 40.45], [4.96, 2.55, 39.74], [2.4, 1.51, 39.54], [4.96, 11.04, 38.06], [2.4, 10.01, 37.86], [3.52, 0.52, 37.15], [1.28, 0.53, 37.15], [2.4, 9.99, 36.56], [2.4, 0.51, 36.51], [3.52, 10.01, 35.92], [1.28, 10.01, 35.92], [2.4, 0.53, 35.21], [4.96, 1.56, 35.01], [2.4, 11.0, 33.53], [4.96, 12.03, 33.33], [3.84, 2.54, 32.62], [0.96, 2.55, 32.62], [4.96, 12.05, 32.03], [4.96, 2.56, 31.97], [3.84, 12.02, 31.39], [0.96, 12.03, 31.39], [4.96, 2.57, 30.68], [2.39, 1.54, 30.48], [4.94, 10.94, 28.99], [2.4, 9.88, 28.51], [3.31, 0.27, 28.21], [1.1, 0.49, 28.27], [2.47, 10.06, 27.24], [2.19, 0.41, 27.58], [3.6, 10.16, 26.65], [1.38, 10.18, 26.55], [2.17, 0.52, 26.31], [4.72, 1.54, 26.32], [4.96, 4.77, 46.96], [2.4, 3.83, 46.98], [3.52, 6.75, 46.17], [1.28, 6.76, 46.17], [2.4, 3.69, 45.7], [2.4, 6.78, 45.55], [3.52, 3.64, 45.05], [1.29, 3.65, 45.05], [2.4, 6.86, 44.25], [4.96, 7.87, 44.07], [2.4, 4.67, 42.6], [4.96, 5.7, 42.39], [3.84, 8.87, 41.68], [0.96, 8.87, 41.68], [4.96, 5.73, 41.1], [4.96, 8.89, 41.04], [3.84, 5.7, 40.45], [0.96, 5.71, 40.45], [4.96, 8.87, 39.74], [2.4, 7.83, 39.54], [4.96, 4.72, 38.06], [2.4, 3.69, 37.86], [3.52, 6.84, 37.15], [1.28, 6.85, 37.15], [2.4, 3.67, 36.56], [2.4, 6.83, 36.51], [3.52, 3.68, 35.92], [1.28, 3.69, 35.92], [2.4, 6.85, 35.21], [4.96, 7.88, 35.01], [2.4, 4.68, 33.53], [4.96, 5.71, 33.33], [3.84, 8.87, 32.62], [0.96, 8.87, 32.62], [4.96, 5.73, 32.03], [4.96, 8.89, 31.97], [3.84, 5.7, 31.39], [0.96, 5.71, 31.39], [4.96, 8.87, 30.68], [2.41, 7.82, 30.48], [4.99, 4.73, 28.92], [2.41, 3.55, 28.5], [3.67, 6.91, 28.24], [1.44, 6.78, 28.15], [2.37, 3.77, 27.21], [2.57, 6.96, 27.56], [3.48, 3.94, 26.59], [1.23, 3.82, 26.62], [2.61, 7.24, 26.32], [0.01, 7.95, 25.89]], "relaxed_positions_A": [[2.52, 6.33, 7.0], [0.85, 4.45, 6.78], [4.49, 2.17, 7.19], [1.83, 1.11, 7.64], [5.01, 3.64, 7.85], [3.58, 4.68, 8.14], [1.44, 6.24, 8.85], [2.59, 0.97, 9.14], [0.7, 3.41, 9.4], [3.25, 2.37, 9.91], [1.4, 0.37, 10.17], [2.52, 4.57, 10.24], [5.1, 2.01, 11.48], [1.25, 6.22, 11.61], [4.4, 4.28, 11.83], [1.84, 3.33, 12.25], [0.0, 5.63, 12.62], [1.29, 0.44, 12.9], [3.83, 1.87, 13.51], [2.56, 3.01, 13.79], [0.73, 5.31, 14.16], [3.28, 4.36, 14.58], [1.29, 2.45, 14.81], [0.0, 0.35, 14.96], [0.0, 4.03, 16.12], [3.83, 1.93, 16.27], [1.84, 0.02, 16.5], [1.84, 5.39, 16.92], [2.56, 1.38, 17.3], [1.29, 2.51, 17.58], [3.83, 3.94, 18.18], [2.56, 5.07, 18.46], [3.28, 1.05, 18.84], [0.7, 0.13, 19.21], [1.28, 4.54, 19.48], [0.01, 2.37, 19.61], [0.01, 6.13, 20.77], [3.71, 4.03, 20.91], [1.84, 2.03, 21.18], [4.42, 0.98, 21.6], [2.51, 3.43, 21.94], [1.1, 4.48, 22.23], [3.89, 6.02, 23.0], [0.16, 0.76, 23.11], [3.27, 3.21, 23.43], [0.61, 2.21, 23.88], [4.34, 12.61, 24.24], [5.1, 4.41, 24.1], [5.08, 0.01, 7.0], [3.41, 10.77, 6.78], [1.93, 8.49, 7.19], [4.39, 7.44, 7.64], [2.45, 9.96, 7.85], [1.02, 11.0, 8.14], [4.0, 12.56, 8.85], [0.03, 7.29, 9.14], [3.26, 9.73, 9.4], [0.7, 8.69, 9.91], [3.96, 6.7, 10.17], [5.08, 10.89, 10.24], [2.54, 8.34, 11.48], [3.81, 12.54, 11.61], [1.84, 10.6, 11.83], [4.4, 9.65, 12.25], [2.56, 11.95, 12.62], [3.85, 6.76, 12.9], [1.27, 8.2, 13.51], [0.0, 9.33, 13.79], [3.28, 11.63, 14.16], [0.73, 10.68, 14.58], [3.85, 8.77, 14.81], [2.56, 6.67, 14.96], [2.56, 10.36, 16.12], [1.27, 8.25, 16.27], [4.4, 6.34, 16.5], [4.39, 11.71, 16.92], [0.0, 7.7, 17.3], [3.85, 8.83, 17.58], [1.27, 10.26, 18.18], [0.0, 11.39, 18.46], [0.72, 7.38, 18.84], [3.27, 6.45, 19.21], [3.87, 10.81, 19.49], [2.56, 8.73, 19.64], [2.62, 12.41, 20.83], [1.2, 10.3, 20.99], [4.39, 8.36, 21.22], [1.84, 7.36, 21.55], [5.08, 9.74, 22.01], [3.75, 10.84, 22.25], [1.57, 12.39, 22.91], [2.55, 7.14, 23.14], [0.66, 9.58, 23.57], [3.14, 8.57, 23.88], [1.35, 6.46, 24.07], [2.55, 10.75, 24.26], [4.96, 11.1, 46.96], [2.4, 10.16, 46.98], [3.52, 0.43, 46.17], [1.28, 0.45, 46.17], [2.4, 10.01, 45.7], [2.4, 0.47, 45.55], [3.52, 9.97, 45.05], [1.29, 9.97, 45.04], [2.4, 0.54, 44.25], [4.96, 1.55, 44.07], [2.4, 10.99, 42.6], [4.96, 12.03, 42.39], [3.84, 2.55, 41.68], [0.96, 2.56, 41.68], [4.96, 12.05, 41.1], [4.96, 2.57, 41.04], [3.84, 12.03, 40.45], [0.96, 12.04, 40.45], [4.96, 2.55, 39.74], [2.4, 1.52, 39.54], [4.96, 11.05, 38.06], [2.4, 10.01, 37.86], [3.52, 0.53, 37.15], [1.28, 0.53, 37.15], [2.4, 10.0, 36.56], [2.4, 0.51, 36.51], [3.52, 10.01, 35.92], [1.28, 10.02, 35.92], [2.4, 0.53, 35.21], [4.96, 1.57, 35.01], [2.4, 11.0, 33.53], [4.96, 12.04, 33.33], [3.84, 2.55, 32.62], [0.96, 2.56, 32.62], [4.96, 12.05, 32.03], [4.96, 2.57, 31.97], [3.84, 12.03, 31.39], [0.96, 12.04, 31.39], [4.96, 2.58, 30.68], [2.39, 1.54, 30.49], [4.94, 10.93, 28.98], [2.4, 9.87, 28.52], [3.3, 0.27, 28.21], [1.09, 0.5, 28.27], [2.46, 10.05, 27.24], [2.18, 0.4, 27.58], [3.6, 10.15, 26.65], [1.38, 10.17, 26.55], [2.16, 0.51, 26.31], [4.71, 1.55, 26.32], [4.97, 4.78, 46.96], [2.4, 3.84, 46.98], [3.52, 6.75, 46.17], [1.28, 6.77, 46.17], [2.41, 3.69, 45.7], [2.4, 6.79, 45.55], [3.52, 3.65, 45.05], [1.3, 3.65, 45.04], [2.4, 6.86, 44.25], [4.96, 7.87, 44.07], [2.4, 4.67, 42.6], [4.96, 5.7, 42.39], [3.84, 8.87, 41.68], [0.96, 8.88, 41.68], [4.96, 5.73, 41.1], [4.96, 8.89, 41.04], [3.84, 5.71, 40.45], [0.96, 5.72, 40.45], [4.96, 8.87, 39.74], [2.4, 7.84, 39.54], [4.96, 4.73, 38.06], [2.4, 3.69, 37.86], [3.52, 6.85, 37.15], [1.28, 6.86, 37.15], [2.4, 3.67, 36.56], [2.4, 6.84, 36.51], [3.52, 3.69, 35.92], [1.28, 3.7, 35.92], [2.4, 6.85, 35.21], [4.96, 7.89, 35.01], [2.4, 4.68, 33.53], [4.96, 5.72, 33.33], [3.84, 8.87, 32.62], [0.96, 8.88, 32.62], [4.96, 5.73, 32.03], [4.96, 8.89, 31.97], [3.84, 5.71, 31.39], [0.96, 5.72, 31.39], [4.96, 8.88, 30.68], [2.41, 7.82, 30.49], [4.99, 4.73, 28.92], [2.42, 3.53, 28.5], [3.67, 6.91, 28.24], [1.43, 6.77, 28.15], [2.38, 3.77, 27.21], [2.57, 6.96, 27.56], [3.49, 3.96, 26.59], [1.24, 3.81, 26.63], [2.6, 7.25, 26.32], [0.01, 7.95, 25.9]], "largest_force_eV_per_A": 0.023}, "notes_on_the_results": {"known_limit": "Our DFT code often warns that a k-mesh, which is shifted off Γ, lacks the crystal's symmetry. For 107 bulk crystals with that warning, the HSE06 gaps were within 0.1 eV of VASP's. Its effect on the slabs is untested. C2/c BiVO₄'s gap here, which adds spin–orbit shifts from r²SCAN in VASP to HSE06's edges at a set of k-points, is probably wider than HSE06's own. "}, "run_times": ["structure search with the learned potential PET-MAD and D3 (196 atoms): 580 s on 16 vCPUs (AMD EPYC).", "r²SCAN+rVV10 potentials and edges of a bulk crystal in our DFT code, 2 runs (12 to 20 atoms): 6 to 7 s each on 16 vCPUs (AMD EPYC).", "HSE06 band edges of a bulk crystal in our DFT code, 2 runs (12 to 20 atoms): 8 to 14 s each on 16 vCPUs (AMD EPYC).", "r²SCAN+rVV10 relaxation of a slab in our DFT code, 3 runs (96 to 196 atoms): 68 to 269 s each on 16 vCPUs (AMD EPYC).", "r²SCAN+rVV10 single point of a slab in our DFT code, 3 runs (96 to 196 atoms): 42 to 171 s each on 16 vCPUs (AMD EPYC)."]}